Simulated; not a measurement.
{"formula": "TiFe4Al8", "space_group": "I4/mmm", "property": "orbital make-up of the electronic states", "method": {"name": "r²SCAN, with Löwdin's projections of the states", "program": "our DFT code", "known_error": "In our tests on 61 crystals, our DFT code and VASP agreed within 0.05 eV on a centre and 1 point on a share nine times in ten, but another choice of orbitals often changes a share by 10 to 60% of itself, and typically moves a centre by 0.1 eV, or by 0.3 for an early metal's d and 0.7 for a metal's p."}, "notes": ["Our DFT code projects the states on free atoms' orbitals, made orthogonal by Löwdin's method, and our own script averages over energy, so counts and shares are approximate.", "A shell's centre is the mean energy of the middle 80% of its filled states, over all its element's atoms, and its marks are the means around their 10% and 90% points. Its count includes its share of the bonds, so a formally empty shell has one too.", "Energies are from the Fermi level, and states are counted down to −12 eV, or −17 for Ti 3d and Al 3p. A shell may have gaps between its marks, so its centre is a mean and needn't be a level. Weight in a distant band can pull a mark far out, and the centre too.", "Densities of states are of both spins, and are converged to about 5%, except beside narrow peaks and in dips. Those at the Fermi level are averaged over about 0.1 eV, so beside a steep edge they take in its tail.", "The rest of the states lies in shells that aren't named, such as most elements' outer s, or in no orbital, as between the atoms. Most metals' empty p shells aren't projected on, so their neighbours' counts and shares take in part of that weight.", "The remaining notes are on the crystal's structure and ground state.", "r²SCAN can give a metal moments that are too large, or that the real one lacks, and can choose the wrong order."], "structure": {"cell": {"a": 8.538, "c": 4.941}, "sites": [["Ti", "2a", 0, 0, 0], ["Fe", "8f", 0.25, 0.25, 0.25], ["Al", "8i", 0.3337, 0, 0], ["Al", "8j", 0.2845, 0.5, 0]], "relaxed_in": "r²SCAN", "starting_structure": "a guess, made by putting other elements into another crystal's structure, and relaxing or resizing it with learned potentials"}, "values": {"filled_shells": {"Ti 3d": {"electrons_per_atom": 2.9, "centre_eV": -1.6, "lower_mark_eV": -4.5, "upper_mark_eV": -0.3}, "Fe 3d": {"electrons_per_atom": 7.0, "centre_eV": -2.38, "lower_mark_eV": -4.3, "upper_mark_eV": -0.8}, "Al 3p": {"electrons_per_atom": 2.3, "centre_eV": -4.03, "lower_mark_eV": -8.1, "upper_mark_eV": -1.2}}, "states_at_the_fermi_level_per_eV_per_atom": 0.4, "mean_states_per_eV_per_atom_in_ranges_from_the_fermi_level": {"−1.5 to 0 eV": 0.58, "−0.3 to 0 eV": 0.36, "0 to 0.3 eV": 0.51, "0 to 1.5 eV": 0.53}, "shares_at_the_fermi_level_percent": {"Fe 3d": 49, "Al 3p": 22, "Ti 3d": 20, "the rest": 9}, "states_at_the_fermi_level_per_eV_per_atom_of_its_element": {"Ti 3d": 1.04, "Fe 3d": 0.63, "Al 3p": 0.14}}, "ground_state": {"method": "r²SCAN", "program": "our DFT code", "energy_above_hull_meV_per_atom": 0, "magnetic_order": "ferrimagnetic"}, "notes_on_the_results": {"notes": ["Within 1.5 eV of the Fermi level the density of states, per eV and atom and averaged over about 0.1 eV, is highest (0.89) at −1.30 eV. Within 1.5 eV of the Fermi level it is lowest (0.35) at −0.10 eV."]}, "run_times": {"this_property": ["Our DFT code, r²SCAN single point with density of states (13 atoms, 8×8×8 k-mesh, 15×15×15 k-mesh for the density of states, spin-polarised): 57 s on 16 vCPUs (AMD EPYC)."]}}